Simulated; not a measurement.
{"formula": "Cs5PtAs2", "space_group": "P6_3/mmc", "property": "magnetic ground state among collinear orders", "method": {"name": "r²SCAN+rVV10", "program": "dft", "known_error": "On metals with no moment on V to Ni or in an f shell in our tests, it told rightly whether a magnet has a net moment or is an antiferromagnet in 4 of 7, gave moments to 7 of 18 that have no magnetic order, and made weak magnets' moments several times too large. Its competing phases and elements may have used any of our builds. Put on one zero, their energies agreed within 0.13 meV per atom in nine of ten, but about one magnetic run in fifty ended in another state."}, "notes": ["The moments are spins alone, and a site's is that within a sphere whose radius is about 0.4 of its atom's shortest bond.", "The values with spin–orbit coupling rest on a further run, with no atom moved and the spins started along c. All the others leave it out.", "r²SCAN+rVV10 can give a metal moments that are too large, or that the real one lacks, and can choose the wrong order."], "caution": "Some of these results are doubtful; see the notes after them.", "structure": {"cell": {"a": 6.118, "c": 19.976}, "sites": [["Cs", "2c", "1/3", "2/3", 0.25], ["Cs", "4e", 0, 0, 0.1551], ["Cs", "4f", "1/3", "2/3", 0.05], ["Pt", "2d", "1/3", "2/3", 0.75], ["As", "4f", "1/3", "2/3", 0.6289]], "relaxed_in": "r²SCAN+rVV10", "starting_structure": "a guess, made by putting other elements into another crystal's structure, and relaxing or resizing it with learned potentials"}, "values": {"magnetic_order": "ferromagnetic", "kind_of_order_is_decided_in_this_method": false, "net_moment_μB_per_formula_unit": 0.99, "magnetisation_T": 0.036, "site_moments_μB": {"Pt": 0.28, "As": 0.11}, "spin_polarisation_at_fermi_level_percent": -96, "whole_band_gap_of_the_insulating_spin_eV": 0.32, "with_spin_orbit": {"sizes_of_spin_moments_μB": {"Pt": 0.27}, "net_spin_moment_μB_per_formula_unit": 0.93}, "without_it_on_the_same_k_points": {"sizes_of_spin_moments_μB": {"Pt": 0.28}, "net_spin_moment_μB_per_formula_unit": 0.99}, "list_of_orders": [{"order": "parallel spins", "energy_meV_per_magnetic_atom": 0}, {"order": "spins opposed in none of the Pt–Pt pairs at 6.12 Å and half at 10.59 Å", "energy_meV_per_magnetic_atom": 5.0}, {"order": "spins opposed in none of the Pt–Pt pairs at 6.12 Å and all at 10.59 Å", "energy_meV_per_magnetic_atom": 5.6}, {"order": "spins opposed in 2/3 of the Pt–Pt pairs at 6.12 Å and 1/3 at 10.59 Å", "energy_meV_per_magnetic_atom": 13.8}]}, "ground_state": {"method": "r²SCAN+rVV10", "program": "dft", "energy_above_hull_meV_per_atom": 0}, "notes_on_the_results": {"notes": ["By their coarse meshes of k-points, the list's energies can be several meV off.", "The polarisation is averaged over about 0.1 eV, and is negative since it favours the minority spin.", "The magnetic order is undecided, since the lowest states are too close to rank with confidence. One of them has opposed spins and no net moment, and the values are for another.", "This is the lowest state found from seven collinear starts. The list's distances and energies, per Pt, are from rougher runs with fewer k-points, on the structure relaxed from parallel spins. With the two compared states relaxed and with the full k-points, the best other state lies 3.0 meV per Pt higher. Most of the moment lies outside the spheres of the atoms that count as magnetic, so these energies aren't couplings between those atoms' spins. The list leaves out further states, from +15.9 up.", "It is a half-metal, with its gap in the majority spin."]}}